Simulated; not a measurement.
{"formula": "UP2Se6", "space_group": "P4_2/m", "property": "orbital make-up of the electronic states", "method": {"name": "r²SCAN+rVV10, with Löwdin's projections of the states", "program": "our DFT code", "known_error": "In our tests on 61 crystals, our DFT code and VASP agreed within 0.05 eV on a centre and 1 point on a share nine times in ten, but another choice of orbitals often changes a share by 10 to 60% of itself, and typically moves a centre by 0.1 eV, or by 0.3 for an early metal's d and 0.7 for a metal's p."}, "notes": ["Our DFT code projects the states on free atoms' orbitals, made orthogonal by Löwdin's method, and our own script averages over energy, so counts and shares are approximate.", "The remaining notes are on the crystal's structure and ground state.", "A partly filled 5f shell has several states in r²SCAN, and a calculation can end in one that is up to 0.1 eV per atom above the lowest, with another gap and another ranking of the magnetic orders.", "The ground state's moments on uranium are the spins alone, without the orbital moments that spin–orbit coupling brings. The real moments on uranium, and their order, may be quite different, or they may vanish.", "r²SCAN puts the filled 5f levels of uranium too high and the empty ones too low, so the real gap may be much wider than r²SCAN's.", "The ground state's two gaps alone don't show whether spin–orbit coupling has inverted the bands.", "With spin–orbit coupling a gap in r²SCAN+rVV10 is usually too narrow, unless the bands are inverted, so it needn't be nearer the real one than the gap without.", "r²SCAN+rVV10 can choose the wrong magnetic order, or give one to a crystal that really has none."], "caution": "The crystal's structure or ground state is in some doubt; see the notes after the results.", "structure": {"cell": {"a": 7.032, "c": 10.275}, "sites": [["U", "2e", 0, 0, 0.25], ["P", "4j", 0.0579, 0.3501, 0], ["Se", "4j", 0.1952, 0.8319, 0], ["Se", "8k", 0.2265, 0.3231, 0.1768]], "relaxed_in": "r²SCAN+rVV10", "starting_structure": "a guess, made by putting other elements into another crystal's structure, and relaxing or resizing it with learned potentials"}, "values": {"filled_shells": null, "shares_of_the_band_edges_percent": null}, "ground_state": {"method": "r²SCAN+rVV10", "program": "our DFT code", "energy_above_hull_meV_per_atom": 0, "magnetic_order": "ferromagnetic", "kind_of_order_is_decided_in_this_method": false}, "notes_on_the_results": {"notes": ["A run for this analysis departs from the ground state's: the energy differs by over 25 meV per atom and the gap between the same k-points is 0.19 eV in place of 0.63. So one of the two isn't converged, or they are in different states. For that reason its figures, which follow, don't count as the crystal's values. Filled states per atom, of the shells that this analysis covers, with their centre, and in brackets their mean energies around the 10% and the 90% mark: U 6d, 2.3 electrons at −4.12 eV (−13.35 to −1.25); U 5f, 2.3 electrons at −0.79 eV (−2.28 to −0.11); P 3p, 3.0 electrons at −6.77 eV (−13.28 to −3.23); Se 4p, 4.3 electrons at −2.57 eV (−5.85 to −0.89). Energies are from the valence-band top, and states are counted down to −12 eV, or −17 for U 6d, P 3p and Se 4p. A shell may have gaps between its marks, and a little weight in a distant band can pull either one far out. The d shell of U is wide enough to take in part of its neighbours' states, so its count can be too high. In reality the 5f states of U are much changed by spin–orbit coupling and by correlation, which are left out, so their figures are only a rough guide.", "A run for this analysis departs from the ground state's: the energy differs by over 25 meV per atom and the gap between the same k-points is 0.19 eV in place of 0.63. So one of the two isn't converged, or they are in different states. For that reason its figures, which follow, don't count as the crystal's values. States within 0.3 eV of the valence-band top: 83% U 5f, 11% Se 4p, 2% U 6d, 1% P 3p and 3% in other orbitals. The highest filled state itself is 82% U 5f, 8% Se 4p, 4% U 6d, 1% P 3p and 4% in other orbitals. The d shell of U is wide enough to take in part of its neighbours' states, so its share can be too high. States within 0.3 eV of the conduction-band bottom: 79% U 5f, 15% Se 4p, 3% U 6d and 1% P 3p. The lowest empty state itself is 81% U 5f, 13% Se 4p, 4% U 6d and 1% P 3p. The analysis covers only U 6d, U 5f, P 3p and Se 4p, so any other shell, such as the s of U, counts among the other orbitals, however large its part. The other spin's edge lies 0.45 eV below the top and 0.86 eV above the bottom. The top and the bottom have the same spin. In reality the 5f states of U are much changed by spin–orbit coupling and by correlation, which are left out, so their figures are only a rough guide.", "The remaining notes are on the crystal's structure and ground state.", "The magnetic order is undecided, since the lowest states are too close to rank with confidence."]}, "run_times": {"this_property": ["Our DFT code, r²SCAN+rVV10 single point with density of states, 2 runs (18 atoms, 384-point k-mesh for the density of states, spin-polarised): 2.9 min (48 k-points) and 3.2 min (144 k-points) on 16 vCPUs (Intel Xeon)."]}}